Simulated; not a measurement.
{"series": "Local modes of Si on a site of Ga paired with another defect, in zinc-blende GaP", "what_changes": "the partner, with the pair's charge", "about": "These values are gathered from the members' own records, and the series may have further members that aren't given here. A pair of members is compared in the methods that have both. The methods disagree on it if two put it in opposite orders, each by more than any stated margin, and it's otherwise too close to tell if one is within that margin. Signs are counted likewise. A percentage is null where the mean size is within the margin. Agreement between methods doesn't show that they're right.", "quantities": [{"quantity": "the harmonic wavenumber of the highest local vibrational mode of the defect's light atoms and their neighbours, in cm⁻¹", "methods_and_checks": ["Plane-wave PAW DFT in VASP, by finite displacements, in cells of 64 to 224 sites. Each method relaxes the defect itself, on one fixed lattice. A mode counts as local only outside the host's phonon bands, so a defect with none may still vibrate faster than one whose mode lies in a gap between them. Another method's value is for the mode that is highest in r²SCAN, though it may not be that method's own highest. It's r²SCAN's value times their ratio, which may be from a smaller cell or fewer k-points. A small v is a vacancy. For modes of heavier atoms, r²SCAN passed a check against 45 measured lines in semiconductors, with none in an oxide. It found no mode for one. Its harmonic values of the rest were 2.0% off on average and 9% at worst, and its changes between defects in one host were 8% off, with the right sign in 269 of the 270 that were over 3%. HSE06 was about 2% off, and PBEsol and RPBE 3 to 4% too low."], "members": [{"member": "Si_Ga–v_Ga(-2)", "note": "In r²SCAN it lies 20% above the host's phonon bands. The light atom with the largest share is Si (59%), which is nearest to P at 2.23 Å and P at 2.30 Å.", "r²SCAN": 475.0, "HSE06": 486.0, "PBEsol": 462.0, "RPBE": 473.0}, {"member": "Si_Ga–v_Ga(0)", "note": "In r²SCAN it lies 16% above the host's phonon bands. The light atom with the largest share is Si (58%), which is nearest to P at 2.24 Å and P at 2.30 Å. Its spin is undecided. A small gap between its levels may soften it.", "r²SCAN": 462.0, "HSE06": 474.0, "PBEsol": 443.0, "RPBE": 453.0}, {"member": "Mg_Ga–Si_Ga(0)", "note": "In r²SCAN it lies 20% above the host's phonon bands. The light atom with the largest share is Si (57%), which is nearest to P at 2.24 Å and P at 2.28 Å.", "r²SCAN": 477.0, "HSE06": 485.0, "PBEsol": 468.0, "RPBE": 477.0}, {"member": "Si_Ga–Si_Ga(+1)", "note": "In r²SCAN it lies 13% above the host's phonon bands. The light atom with the largest share is Si (31%), which is nearest to P at 2.28 Å and P at 2.28 Å. A small gap between its levels may soften it.", "r²SCAN": 450.0, "HSE06": 463.0, "PBEsol": 445.0, "RPBE": 456.0}, {"member": "Si_Ga–Si_Ga(0)", "note": "In r²SCAN it lies 29% above the host's phonon bands. The light atom with the largest share is Si (40%), which is nearest to P at 2.26 Å and P at 2.27 Å. Its form may be metastable in r²SCAN.", "r²SCAN": 512.0, "HSE06": 522.0, "PBEsol": 496.0, "RPBE": 510.0}, {"member": "Si_Ga–Zn_Ga(0)", "note": "In r²SCAN it lies 18% above the host's phonon bands. The light atom with the largest share is Si (56%), which is nearest to P at 2.26 Å and P at 2.29 Å.", "r²SCAN": 467.0, "HSE06": 477.0, "PBEsol": 458.0, "RPBE": 469.0}, {"member": "Cd_Ga–Si_Ga(0)", "note": "In r²SCAN it lies 20% above the host's phonon bands. The light atom with the largest share is Si (57%), which is nearest to P at 2.24 Å and P at 2.28 Å.", "r²SCAN": 478.0, "HSE06": 489.0, "PBEsol": 467.0, "RPBE": 480.0}, {"member": "Si_Ga–Te_P(0)", "note": "In r²SCAN it lies 16% above the host's phonon bands. The light atom with the largest share is Si (48%), which is nearest to P at 2.29 Å and P at 2.29 Å.", "r²SCAN": 462.0, "HSE06": 470.0, "PBEsol": 447.0, "RPBE": 460.0}], "agreement": {"margin": 10.0, "all methods": {"on_each_member's_sign": {"agree": 8, "disagree": 0}, "on_each_pair's_order": {"agree": 17, "disagree": 0, "too_close_to_tell": 11}}, "HSE06 against r²SCAN": {"on_each_member's_sign": {"agree": 8, "disagree": 0}, "on_each_pair's_order": {"agree": 19, "disagree": 0, "too_close_to_tell": 9}, "mean_difference": 10.4, "mean_absolute_difference_as_percent_of_the_mean_size": 2.2, "mean_absolute_difference_in_changes_between_members_as_percent_of_their_mean_size": 10.4}, "PBEsol against r²SCAN": {"on_each_member's_sign": {"agree": 8, "disagree": 0}, "on_each_pair's_order": {"agree": 17, "disagree": 0, "too_close_to_tell": 11}, "mean_difference": -12.1, "mean_absolute_difference_as_percent_of_the_mean_size": 2.6, "mean_absolute_difference_in_changes_between_members_as_percent_of_their_mean_size": 27.0}, "RPBE against r²SCAN": {"on_each_member's_sign": {"agree": 8, "disagree": 0}, "on_each_pair's_order": {"agree": 18, "disagree": 0, "too_close_to_tell": 10}, "mean_difference": -0.625, "mean_absolute_difference_as_percent_of_the_mean_size": 0.7, "mean_absolute_difference_in_changes_between_members_as_percent_of_their_mean_size": 24.5}}}]}